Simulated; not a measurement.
{"formula": "NaGd(NH2)4", "space_group": "C2/c", "property": "orbital make-up of the electronic states", "method": {"name": "r²SCAN, with Löwdin's projections of the states", "program": "our DFT code", "known_error": "In our tests on 61 crystals, our DFT code and VASP agreed within 0.05 eV on a centre and 1 point on a share nine times in ten, but another choice of orbitals often changes a share by 10 to 60% of itself, and typically moves a centre by 0.1 eV, or by 0.3 for an early metal's d and 0.7 for a metal's p."}, "notes": ["Our DFT code projects the states on free atoms' orbitals, made orthogonal by Löwdin's method, and our own script averages over energy, so counts and shares are approximate.", "A shell's centre is the mean energy of the middle 80% of its filled states, over all its element's atoms, and its marks are the means around their 10% and 90% points. Its count includes its share of the bonds, so a formally empty shell has one too.", "What a shell has below the lowest energy that is counted, as in the 2s bands of N, O and F, is left out, so its count can be short.", "r²SCAN puts Gd's filled 4f states about 3 eV too high, and its empty ones too low.", "Energies are from the valence-band top, and states are counted down to −12 eV. A shell may have gaps between its marks, so its centre is a mean and needn't be a level. Weight in a distant band can pull a mark far out, and the centre too.", "The shares of the highest filled and the lowest empty state are means over any states that are degenerate with them. Those within 0.3 eV can differ, since a flatter band nearby can outweigh that state.", "The d shell of Gd is wide enough to take in part of the neighbours' states, so its weight in the filled states can be too high.", "These states are calculated without spin–orbit coupling, which would split Gd 4f.", "The remaining notes are on the crystal's structure and ground state.", "The gap in r²SCAN is typically 20 to 30% too narrow, by our tests.", "r²SCAN can choose the wrong magnetic order, or give one to a crystal that really has none."], "caution": "Some of these results are doubtful; see the notes after them.", "structure": {"cell": {"a": 7.074, "b": 15.549, "c": 6.017, "beta": 123.45}, "sites": [["Na", "4e", 0, 0.0446, 0.25], ["Gd", "4e", 0, 0.816, 0.25], ["N", "8f", 0.2331, 0.0755, 0.7394], ["N", "8f", 0.2477, 0.3052, 0.7679], ["H", "8f", 0.1286, 0.3507, 0.6547], ["H", "8f", 0.1598, 0.4537, 0.0813], ["H", "8f", 0.1615, 0.4069, 0.3183], ["H", "8f", 0.1898, 0.2137, 0.3415]], "relaxed_in": "r²SCAN", "starting_structure": "a guess, made by putting other elements into another crystal's structure, and relaxing or resizing it with learned potentials"}, "values": {"filled_shells": {"Gd 5d": {"electrons_per_atom": 1.2, "centre_eV": -2.35, "lower_mark_eV": -4.7, "upper_mark_eV": -0.5}, "Gd 4f": {"electrons_per_atom": 7.1, "centre_eV": -2.74, "lower_mark_eV": -3.1, "upper_mark_eV": -2.3}, "N 2p": {"electrons_per_atom": 4.4, "centre_eV": -2.76, "lower_mark_eV": -6.1, "upper_mark_eV": -0.2}, "H 1s": {"electrons_per_atom": 0.4, "centre_eV": -5.66, "lower_mark_eV": -6.5, "upper_mark_eV": -3.0}}, "shares_within_0.3_eV_of_the_valence_band_top_percent": {"N 2p": 91, "Gd 5d": 3, "Gd 4f": 2, "the rest": 4}, "shares_within_0.3_eV_of_the_conduction_band_bottom_percent": {"H 1s": 23, "N 2p": 7, "Gd 5d": 1, "Gd 4f": 1, "the rest": 68}, "shares_of_the_highest_filled_state_percent": {"N 2p": 91, "Gd 5d": 4, "Gd 4f": 3, "the rest": 3}, "shares_of_the_lowest_empty_state_percent": {"H 1s": 22, "N 2p": 5, "Gd 5d": 1, "the rest": 73}}, "ground_state": {"method": "r²SCAN", "program": "our DFT code", "energy_above_hull_meV_per_atom": 0, "magnetic_order": "antiferromagnetic"}, "notes_on_the_results": {"notes": ["The rest of the states lies in shells that aren't named, such as most elements' outer s, or in no orbital, as between the atoms. At the conduction-band bottom it is so large that the named shells are a poor description. Most metals' empty p shells aren't projected on, so their neighbours' counts and shares take in part of that weight."]}, "run_times": {"this_property": ["Our DFT code, r²SCAN single point with density of states (28 atoms, 5×5×5 k-mesh, 11×11×11 k-mesh for the density of states, spin-polarised): 5.9 min on 16 vCPUs (Intel Xeon)."]}}